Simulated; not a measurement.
{"property": "structure and energy of a dislocation's core", "host": "InP", "host_structure": "zinc-blende", "dislocation": "30° Shockley partial", "burgers_vector": "1/6⟨112⟩, 2.41 Å long", "line": "⟨110⟩", "glide_plane": "{111}", "form": "glide set, unreconstructed", "series": "The 30° Shockley partial by host and by form, and the dislocations of InP.", "cell": "A periodic cell of 288 atoms, 8.4 Å long along the line, has two straight dislocations of opposite sign, joined by a ribbon of intrinsic stacking fault. Each lies 20 Å from the nearest other, and the cell was strained to cancel its mean stress, except along the line. The two cores are chemically unlike, and can carry opposite charges, which shifts each one's electrostatic potential.", "method": "Plane-wave PAW DFT, at 0 K, with no vibrations or spin–orbit coupling. Every run has a cutoff of 330 eV (the middle of its fade, and below the program's default for many elements) and Gaussian smearing of 0.01 eV. r²SCAN relaxed the structures, at its own lattice. The values in HSE06 and a dielectric-dependent r²SCAN hybrid (10.3% exact exchange, which is 1/ε∞ in r²SCAN) are single points on those. Each supercell's energy follows the DFT code's search for lower electronic states, magnetic ones included. Forces are under 0.005 eV/Å on a 1×1×2 k-mesh that is shifted by a quarter step. The final energies and bands are on Γ-centred meshes, of 1×1×6 in r²SCAN, and 1×1×4 in HSE06 and the dielectric-dependent r²SCAN hybrid.", "search": "Classical potentials, fitted to other crystals of this sort or to this one, relaxed 693 starts from elasticity, some after heating. DFT relaxed 3 of their low or well-known forms. The learned potential PET-MAD then relaxed 320 random leaps from the lowest, and DFT relaxed 1 of its other forms. Only neutral, stoichiometric cells of this period were tried.", "definition": "Energies are for each Å of one dislocation, as the mean of the two. The excess is over the same atoms in the perfect crystal, and depends on this cell. The core's energy is that less the array's anisotropic elastic energy and the fault's, such that a lone dipole of width d along x has 2 E_core + 2 K ln(d/b) + γd. So it depends on the choice of b as the core's radius. The excess volume is the cell's over the crystal's for the same atoms, at the crystal's length along the line. Forms are compared by the core's energy, with r²SCAN's elastic and fault energies in every method.", "known_errors": "This kind of calculation missed its check against measurements. Only 4 of 11 HSE06 level depths were within a factor of 1.5 (median error 61%), and those of partials in CdTe, ZnSe and GaN, which charge each other in these cells, were 680–850% too deep. r²SCAN matched 9 of 11 imaged forms, no better than guessing, missing AlN's edge and GaN's mixed core. Two spacings in CdTe were 1% and 11% too wide. Energies and bond lengths are unchecked. For the lowest forms of 12 partials and Lomer dislocations, a cell with 1.8 times the atoms changed the core's energy by 0.005 eV/Å (2%) on average, and the array's HSE06 gap by 0.05 eV (5%). Split and metallic cores can change several times as much. In 19 random cases, twice as many leaps from another seed found a lower form twice, by up to 0.015 eV/Å (4%), and once missed the first search's, by 0.07 eV/Å (12%). In 58 tests of r²SCAN, PBEsol and RPBE on small cells, these settings gave forces within 0.5% of those at 600 eV with the default cores.", "doubts": ["Some of these results are doubtful; see the notes after them."], "excess_energy_eV_per_ang": {"r²SCAN": 0.412, "HSE06": 0.422, "dielectric-dependent r²SCAN hybrid": 0.43}, "agreement": "They span 0.018 eV/Å, or 4% of their mean size.", "in_r²SCAN": {"core_energy_eV_per_ang": 0.214, "elastic_energy_eV_per_ang": 0.185, "prefactor_K_eV_per_ang": 0.104, "fault_energy_mJ_per_m2": 20, "excess_volume_ang3_per_ang": 1.3, "crystal": {"lattice_ang": {"a": 5.907}, "stiffness_GPa": {"C11": 98, "C12": 53, "C44": 46}}}, "forms": {"energy_over_r²SCAN's_lowest_form_eV_per_ang": {"glide set, with its core atoms paired along the line": {"r²SCAN": 0.0, "HSE06": 0.0, "dielectric-dependent r²SCAN hybrid": 0.0}, "glide set, unreconstructed": {"r²SCAN": 0.071, "HSE06": 0.076, "dielectric-dependent r²SCAN hybrid": 0.075}, "another bonding, which relaxed from the start 'shuffle set, without the glide set's core column'": {"r²SCAN": 0.323, "HSE06": 0.338, "dielectric-dependent r²SCAN hybrid": 0.337}}, "agreement": "No method puts another form more than 0.005 eV/Å below r²SCAN's lowest.", "caution": "Some of these results are doubtful; see the notes after them.", "notes_on_the_results": {"caution": ["The forms' two cores ended from 20 to 24 Å apart along x. The elastic term makes up for that only roughly: one 60° core of Si differed by 0.06 eV/Å (18%) between 17 and 21 Å."]}}, "Kohn_Sham_levels": {"about": "In eV above the perfect crystal's valence edge, as the potential at the atoms farthest from the cores places it, and at the mesh's k-points. They include the shifts from the array's strain and its fault. Where has_gap is false, bands overlap or are partly filled. bands has up to four filled and four empty ones that reach into the gap (in a magnetic cell each is one spin's), each as its lowest and highest level, its filling, and at its end nearest mid-gap its shares within 2.3 bonds of the In core and the P core (where an even spread gives 0.12).", "r²SCAN": {"crystal's_gap": 1.03, "highest_filled_level": 0.64, "lowest_empty_level": 0.62, "has_gap": false}, "HSE06": {"crystal's_gap": 1.36, "highest_filled_level": 0.73, "lowest_empty_level": 0.95, "has_gap": true, "bands": [[-0.05, 0.14, 1.0, 0.03, 0.41], [-0.05, 0.18, 1.0, 0.01, 0.56], [0.24, 0.39, 1.0, 0.01, 0.72], [0.24, 0.73, 1.0, 0.01, 0.92], [0.95, 1.86, 0.0, 0.91, 0.0], [1.25, 1.96, 0.0, 0.26, 0.1]]}, "dielectric-dependent r²SCAN hybrid": {"crystal's_gap": 1.5, "highest_filled_level": 0.72, "lowest_empty_level": 1.03, "has_gap": true}}, "structure_in_r²SCAN": {"about": "z is along the line, and y normal to {111}. The atoms nearest to a core are given as element, x, y and z in Å from its middle, and Löwdin charge in e (less the cell's mean). Atoms count as bonded within 1.2 times the crystal's bond, and like ones that share no unlike neighbour within 1.22 times their covalent radii's sum and 1.4 bonds (1.5 if both lack a neighbour). A core is named after the element of most of its oddly bonded atoms.", "cell_ang": [[22.4, -20.48, 0.99], [21.1, 20.48, -1.21], [0.0, 0.0, 8.35]], "In core": {"period_ang": 4.18, "in_8.35_ang_of_line": {"rings_of_3_4_5_or_7_atoms": {}, "atoms_without_their_four_usual_neighbours": {"In bonded to 3 P": 2}}, "shortest_and_longest_bonds_ang": {"In–P": [2.48, 2.64]}, "least_and_greatest_bond_angle_deg": [94, 126], "least_and_greatest_Voronoi_volume_percent_over_the_crystal's": [-2.3, 16.1], "electron's_potential_energy_around_it_over_the_far_atoms'_eV": -0.28, "atoms": ["In 0.04 0.16 1.65 0.38", "In 0.04 0.16 5.83 0.38", "P -2.10 -0.97 6.39 -0.31", "P -2.10 -0.97 2.22 -0.31", "P 2.18 -0.98 1.08 -0.32", "P 2.18 -0.98 5.26 -0.32", "P 0.05 2.64 1.70 -0.31", "P 0.05 2.64 5.88 -0.31", "In -3.36 -0.04 0.10 0.31", "In -3.36 -0.04 4.27 0.31", "In 3.44 -0.05 7.38 0.31", "In 3.44 -0.05 3.20 0.31", "In -1.20 3.46 3.81 0.31", "In -1.20 3.46 7.98 0.31", "In -1.81 -3.55 2.49 0.31", "In -1.81 -3.55 6.67 0.31", "In 1.93 -3.57 4.97 0.32", "In 1.93 -3.57 0.80 0.32", "In 2.47 3.43 1.43 0.31", "In 2.47 3.43 5.61 0.31", "P -3.52 2.49 4.02 -0.31", "P -3.52 2.49 8.20 -0.31", "P -0.52 -4.32 0.44 -0.31", "P -0.52 -4.32 4.62 -0.31", "P 3.59 2.48 3.50 -0.32", "P 3.59 2.48 7.67 -0.32"]}, "P core": {"period_ang": 4.18, "in_8.35_ang_of_line": {"rings_of_3_4_5_or_7_atoms": {}, "atoms_without_their_four_usual_neighbours": {"P bonded to 3 In": 2}}, "shortest_and_longest_bonds_ang": {"In–P": [2.49, 2.84]}, "least_and_greatest_bond_angle_deg": [75, 145], "least_and_greatest_Voronoi_volume_percent_over_the_crystal's": [-4.1, 3.5], "electron's_potential_energy_around_it_over_the_far_atoms'_eV": 0.26, "atoms": ["In -0.43 0.52 5.49 0.32", "In -0.43 0.52 1.32 0.32", "P 1.26 -0.28 7.98 -0.34", "P 1.26 -0.28 3.80 -0.34", "P -1.96 -0.18 3.22 -0.33", "P -1.96 -0.18 7.39 -0.33", "In 1.45 -2.69 0.31 0.31", "In 1.45 -2.69 4.49 0.31", "P -0.35 3.14 5.58 -0.31", "P -0.35 3.14 1.41 -0.31", "In -2.08 -2.68 2.81 0.31", "In -2.08 -2.68 6.99 0.31", "In 3.58 0.59 4.09 0.29", "In 3.58 0.59 8.27 0.29", "P -0.92 -3.61 0.69 -0.31", "P -0.92 -3.61 4.87 -0.31", "In -1.58 3.98 3.47 0.32", "In -1.58 3.98 7.65 0.32", "In -4.30 0.67 3.04 0.30", "In -4.30 0.67 7.22 0.30", "In 2.09 3.96 1.63 0.32", "In 2.09 3.96 5.81 0.32", "P 2.64 -3.62 6.56 -0.31", "P 2.64 -3.62 2.38 -0.31", "P 3.38 3.16 3.76 -0.31", "P 3.38 3.16 7.94 -0.31"]}}, "notes_on_the_results": {"doubts": ["In r²SCAN this cell has little or no gap, so its energy and structure may depend on the few k-points along the line, and a hybrid's gap or moments there can be false."]}, "run_times": ["r²SCAN relaxations of a clean dipole's atoms and cell, in the DFT code, 2 runs (288 atoms): 45 to 70 s each on one H200.", "r²SCAN single point of a clean dipole, with a search for lower electronic states, in the DFT code (288 atoms): 72 s on one H200.", "HSE06 single point of a clean dipole, with a search for lower electronic states, in the DFT code (288 atoms): 50 s on one H200.", "dielectric-dependent r²SCAN hybrid single point of a clean dipole, with a search for lower electronic states, in the DFT code (288 atoms): 60 s on one H200.", "r²SCAN relaxations of the stacking fault alone, in the DFT code (12 atoms): 93 s on 8 vCPUs (AMD EPYC).", "a search for other forms of the cores, with the learned potential PET-MAD, 2 runs (288 atoms): 535 to 786 s each on 16 vCPUs (AMD EPYC).", "r²SCAN single point of the perfect supercell, with a search for lower electronic states, in the DFT code (288 atoms): 24 s on one H200.", "HSE06 single point of the perfect supercell, with a search for lower electronic states, in the DFT code (288 atoms): 36 s on one H200.", "dielectric-dependent r²SCAN hybrid single point of the perfect supercell, with a search for lower electronic states, in the DFT code (288 atoms): 47 s on one H200."]}